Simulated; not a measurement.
{"title": "Ordered monolayers of R–COOH (R = octyl) on bare tetragonal SrTiO₃(001), TiO₂-ended", "method": "Plane-wave PAW DFT in VASP 6.6.1, at 0 K with no vibrations. rev-vdW-DF2 relaxed the structures, and r²SCAN+rVV10, optB88-vdW and BEEF-vdW are single points on those. The three vdW-DFs use VASP's recommended PAW datasets at 500 eV, and r²SCAN+rVV10 harder ones at 600 eV. The single points have real-space projectors, a dipole correction and on a metal a finer mesh of k-points than the relaxations. Smearing is Gaussian, of 0.15 eV on a metal and otherwise 0.03, and energies are extrapolated to none. At each density, rigid molecules with extended chains were packed from random starts, the learned potential PET-MAD-S with D3 relaxed and varied the best of those, and DFT relaxed the lowest few. The free molecule is the lowest of up to four conformers, with its chain extended. A second search on the potential began from the lowest arrangements of the heads and their protons that it had found with ethyl tails.", "known_errors": "This kind of calculation missed our marks against measured monolayers, each of which was compared at its measured density, or else at the one with the lowest energy per molecule. For 33 layers the change of work function was off by 0.5 to 0.6 eV (69 to 87%, by the functional), mostly too negative, which is about as poor as guessing one value. Only 8 of those were measured from a clean face, and there rev-vdW-DF2 was off by 0.4 eV (56%). The tilts of 22 were off by 23° (109%), mostly too large. The thicknesses of 13 were off by 18%, and the densities of 18 by 19%, both mostly too small. The energies are unchecked. A second, harder search of 55 random layers found a packing over 0.1 eV lower for 3 of them, by up to 0.3 eV (16%). It moved their changes of work function, which depend strongly on the packing, by about 0.14 eV (12%) on average, and by up to 1.6 eV. Finer k-points moved 16 layers' energies by at most 0.02 eV (0.3% on average). The layer is a perfect crystal with at most three molecules in its cell, on a flat face. So small a cell can space the heads unevenly, which overstates a layer's crowding. A real layer has disordered chains, domains and pinholes, and may rebuild the face, as thiolates do on Cu, Ag and Au by binding adatoms. The search started from the stated form of the head, with acidic protons free to move, so another form may be lower. No barrier to forming the layer, or to its falling apart, was calculated. The energies leave out the entropy that a gas loses on binding, and any solvent, so they don't by themselves say which density forms. ", "face": {"name": "bare tetragonal SrTiO₃(001), TiO₂-ended", "made": "The slab was cut from the bulk crystal, with 5 planes, of which the lowest 2 are held. Its back is bare and relaxed. It keeps the lattice constants of r²SCAN+rVV10, and was relaxed again in each layer's own cell.", "caveat": "This slab is the plain cut of the crystal's low-temperature form, and leaves out any reconstruction of the real face."}, "molecule": {"formula": "C₉H₁₈O₂", "smiles": "OC(=O)CCCCCCCC", "R": "octyl"}, "equation": "R–COOH → RCOO* + H*", "notation": "* marks what is on the face, and a negative energy is downhill from the clean face and the gas. The H* is on one of the face's anions. A tilt is from the face's normal, and the thickness runs from the clean face's highest atom to each molecule's highest, both other than H, and is averaged over the cell's molecules. The change of work function is that of the vacuum level over the face, against that under the slab. It leaves out band bending.", "layers": [{"molecules_per_nm²": 4.95, "area_per_molecule_Å²": 20.2, "molecules_in_the_cell": 3, "k_points": "3×2", "energy_of_the_equation_per_molecule_eV": {"rev-vdW-DF2": -2.33, "r²SCAN+rVV10": -2.57, "optB88-vdW": -2.73, "BEEF-vdW": -1.84}, "energy_per_area_in_rev-vdW-DF2_eV_per_nm²": -11.6, "change_of_work_function_eV": {"rev-vdW-DF2": -0.76, "r²SCAN+rVV10": -0.67, "optB88-vdW": -0.74, "BEEF-vdW": -0.66}, "tilt_of_each_tail_degrees": [35, 32, 35], "thickness_Å": 11.3, "gauche_bonds_within_the_cell's_tails": 0, "each_molecule's_bonds_to_the_face_Å": ["O–Ti 2.01, O–Ti 2.02", "O–Ti 1.98", "O–Ti 1.99"], "packings_relaxed_with_the_potential": 476, "DFT's_other_packings_above_it_eV_per_molecule": [0.19, 0.27]}, {"molecules_per_nm²": 3.3, "area_per_molecule_Å²": 30.3, "molecules_in_the_cell": 1, "k_points": "3×3", "energy_of_the_equation_per_molecule_eV": {"rev-vdW-DF2": -2.74, "r²SCAN+rVV10": -2.99, "optB88-vdW": -3.13, "BEEF-vdW": -2.39}, "energy_per_area_in_rev-vdW-DF2_eV_per_nm²": -9.1, "change_of_work_function_eV": {"rev-vdW-DF2": -0.96, "r²SCAN+rVV10": -0.92, "optB88-vdW": -0.95, "BEEF-vdW": -0.9}, "tilt_of_each_tail_degrees": [56], "thickness_Å": 8.4, "gauche_bonds_within_the_cell's_tails": 0, "each_molecule's_bonds_to_the_face_Å": ["O–Ti 2.05, O–Ti 2.07"], "packings_relaxed_with_the_potential": 232, "DFT's_other_packings_above_it_eV_per_molecule": [0.07, 0.08]}], "between_the_densities": {"molecules_per_nm²_with_the_lowest_energy_per_molecule": {"rev-vdW-DF2": 3.3, "r²SCAN+rVV10": 3.3, "optB88-vdW": 3.3, "BEEF-vdW": 3.3}, "one_density_is_within_0.05_eV_of_the_lowest_in_every_method": true, "energy_of_each_added_molecule_eV": {"from 3.30 to 4.95 per nm²": {"rev-vdW-DF2": -1.5, "r²SCAN+rVV10": -1.7, "optB88-vdW": -1.9, "BEEF-vdW": -0.7}}, "note": "An added molecule's energy is a small difference between two layers, which magnifies their errors several times."}, "structure_of_one_layer": {"molecules_per_nm²": 4.95, "cell_Å": [[5.502, 0.0, 0.0], [0.0, 11.005, 0.0], [0.0, 0.0, 42.0]], "atoms_Å": ["Ti 2.75 2.67 1.09 held", "Ti 5.50 10.92 1.09 held", "O 1.37 1.44 1.02 held", "O 4.13 4.18 1.00 held", "O 4.11 1.43 1.01 held", "O 1.38 4.19 1.01 held", "Sr 5.50 2.71 2.84 held", "Sr 2.74 10.96 2.84 held", "O 2.76 2.79 2.94 held", "O 5.49 0.02 2.94 held", "Ti 5.49 10.94 4.93", "Ti 2.73 2.73 4.93", "O 4.04 4.22 4.90", "O 1.44 1.31 4.94", "O 1.30 4.05 4.82", "O 4.20 1.46 4.99", "Sr 2.73 11.00 6.81", "Sr 5.49 2.75 6.83", "O 0.05 -0.15 6.93", "O 2.69 2.87 6.88", "Ti 2.77 2.69 8.86", "Ti 5.51 11.17 8.87", "O 1.32 1.52 8.66", "O 4.25 4.03 8.74", "O 4.04 1.24 8.68", "O 1.55 4.34 9.05", "Ti 2.75 8.17 1.09 held", "Ti 5.50 5.42 1.09 held", "O 1.37 6.94 1.02 held", "O 4.13 9.68 1.00 held", "O 4.11 6.93 1.01 held", "O 1.38 9.69 1.01 held", "Sr 5.50 8.21 2.84 held", "Sr 2.74 5.46 2.84 held", "O 2.76 8.29 2.94 held", "O 5.49 5.52 2.94 held", "Ti 5.49 5.46 4.93", "Ti 2.74 8.23 4.96", "O 4.04 9.73 4.88", "O 1.45 6.83 4.93", "O 1.29 9.57 4.84", "O 4.20 6.97 4.99", "Sr 2.68 5.43 6.83", "Sr 5.49 8.25 6.85", "O 0.13 5.36 6.86", "O 2.70 8.46 6.88", "Ti 2.73 8.05 8.85", "Ti 5.33 5.49 8.81", "O 1.28 7.05 8.72", "O 4.56 9.40 9.02", "O 4.04 6.78 8.34", "O 1.86 9.89 9.07", "O 3.24 7.56 10.74", "C 4.09 6.80 11.32", "O 4.91 6.03 10.71", "C 4.12 6.81 12.82", "C 5.26 6.01 13.44", "C 5.25 6.06 14.97", "C 6.38 5.25 15.59", "C 6.41 5.28 17.12", "C 7.55 4.46 17.72", "C 7.60 4.48 19.24", "C 8.75 3.65 19.81", "H 4.16 7.87 13.13", "H 3.13 6.42 13.14", "H 5.20 4.96 13.10", "H 6.22 6.39 13.05", "H 4.28 5.68 15.35", "H 5.32 7.11 15.31", "H 7.35 5.62 15.21", "H 6.31 4.20 15.25", "H 6.50 6.33 17.47", "H 5.45 4.91 17.51", "H 7.47 3.41 17.37", "H 8.52 4.83 17.32", "H 7.69 5.53 19.59", "H 6.64 4.11 19.64", "H 9.72 4.02 19.45", "H 8.67 2.60 19.50", "H 8.77 3.68 20.91", "O 5.63 9.02 11.42", "C 5.99 10.19 11.63", "O 5.67 11.19 10.85", "C 6.90 10.54 12.79", "C 6.98 9.45 13.85", "C 8.04 9.73 14.91", "C 8.09 8.68 16.01", "C 9.16 8.95 17.06", "C 9.21 7.92 18.19", "C 10.29 8.21 19.23", "C 10.32 7.20 20.37", "H 7.91 10.70 12.34", "H 6.60 11.51 13.20", "H 5.99 9.35 14.34", "H 7.18 8.48 13.36", "H 7.87 10.72 15.36", "H 9.04 9.79 14.41", "H 8.25 7.68 15.57", "H 7.10 8.63 16.51", "H 10.15 8.99 16.56", "H 9.00 9.95 17.49", "H 8.22 7.88 18.69", "H 9.37 6.91 17.76", "H 11.27 8.23 18.72", "H 10.14 9.23 19.63", "H 10.50 6.18 20.00", "H 9.36 7.20 20.92", "H 11.11 7.44 21.10", "O 2.27 4.69 11.46", "C 2.66 3.53 11.75", "O 2.88 2.61 10.85", "C 2.82 3.15 13.20", "C 4.03 2.29 13.59", "C 4.09 2.22 15.12", "C 5.24 1.40 15.71", "C 5.23 1.45 17.24", "C 6.35 0.64 17.91", "C 6.31 0.72 19.44", "C 7.41 -0.11 20.11", "H 2.83 4.09 13.77", "H 1.89 2.62 13.48", "H 3.95 1.28 13.15", "H 4.96 2.73 13.19", "H 3.14 1.81 15.50", "H 4.15 3.25 15.52", "H 6.21 1.79 15.34", "H 5.17 0.35 15.37", "H 5.29 2.50 17.57", "H 4.25 1.08 17.61", "H 6.28 -0.41 17.59", "H 7.33 1.01 17.55", "H 6.39 1.77 19.75", "H 5.32 0.37 19.79", "H 8.41 0.23 19.79", "H 7.32 -1.17 19.84", "H 7.36 -0.03 21.21", "H 1.87 4.64 9.99", "H 2.49 10.46 9.58", "H 4.93 9.07 9.92"]}, "run_times": ["rev-vdW-DF2 relaxation of a molecule in VASP, with the learned potential PET-MAD-S choosing the steps, 2 runs (29 atoms): 282 to 550 s each on 32 vCPUs (AMD EPYC, Intel Xeon).", "single points of a molecule in VASP, in rev-vdW-DF2, optB88-vdW, BEEF-vdW (29 atoms): 417 s on 32 vCPUs (AMD EPYC).", "single points of a molecule in VASP, in r²SCAN+rVV10 (29 atoms): 352 s on 32 vCPUs (AMD EPYC).", "search over packings with the learned potential PET-MAD-S and D3, 6 runs (85 to 139 atoms): 1,061 to 1,990 s each on 32 vCPUs (AMD EPYC, Intel Xeon).", "rev-vdW-DF2 relaxation in VASP, with the learned potential PET-MAD-S choosing the steps, 9 runs (52 to 139 atoms): 281 to 1,513 s each on 32 vCPUs (AMD EPYC, Intel Xeon).", "single points in VASP, in rev-vdW-DF2, optB88-vdW, BEEF-vdW, 3 runs (52 to 139 atoms): 243 to 794 s each on 32 vCPUs (AMD EPYC, Intel Xeon).", "single points in VASP, in r²SCAN+rVV10, 4 runs (26 to 139 atoms): 439 to 1,808 s each on 32 vCPUs (AMD EPYC, Intel Xeon).", "single points in VASP, in rev-vdW-DF2, with spin, 2 runs (55 to 139 atoms): 179 to 591 s each on 32 vCPUs (AMD EPYC, Intel Xeon).", "search over packings with the learned potential PET-MAD-S and D3, 6 runs (37 to 55 atoms): 197 to 551 s each on 16 vCPUs (AMD EPYC, Intel Xeon).", "rev-vdW-DF2 relaxation in VASP, with the learned potential PET-MAD-S choosing the steps, 2 runs (26 atoms): 389 to 547 s each on 16 vCPUs (AMD EPYC, Intel Xeon).", "single points in VASP, in rev-vdW-DF2, optB88-vdW, BEEF-vdW (26 atoms): 370 s on 16 vCPUs (AMD EPYC)."]}